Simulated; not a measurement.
{"formula": "RaPdTeO6", "space_group": "P312", "property": "orbital make-up of the electronic states", "method": {"name": "r²SCAN, with Löwdin's projections of the states", "program": "our DFT code", "known_error": "In our tests on 61 crystals, our DFT code and VASP agreed within 0.05 eV on a centre and 1 point on a share nine times in ten, but another choice of orbitals often changes a share by 10 to 60% of itself, and typically moves a centre by 0.1 eV, or by 0.3 for an early metal's d and 0.7 for a metal's p."}, "notes": ["Our DFT code projects the states on free atoms' orbitals, made orthogonal by Löwdin's method, and our own script averages over energy, so counts and shares are approximate.", "A shell's centre is the mean energy of the middle 80% of its filled states, over all its element's atoms, and its marks are the means around their 10% and 90% points. Its count includes its share of the bonds, so a formally empty shell has one too.", "What a shell has below the lowest energy that is counted, as in the 2s bands of N, O and F, is left out, so its count can be short.", "Energies are from the valence-band top, and states are counted down to −12 eV, or −17 for Te 5s. A shell may have gaps between its marks, so its centre is a mean and needn't be a level. Weight in a distant band can pull a mark far out, and the centre too.", "The shares of the highest filled and the lowest empty state are means over any states that are degenerate with them. Those within 0.3 eV can differ, since a flatter band nearby can outweigh that state.", "The rest of the states lies in shells that aren't named, such as most elements' outer s, or in no orbital, as between the atoms. Most metals' empty p shells aren't projected on, so their neighbours' counts and shares take in part of that weight.", "The empty d shell of Ra is projected on for the shares, and not for the counts.", "The d shell of Ra is wide enough to take in part of the neighbours' states, so its weight in the filled states can be too high.", "These states are calculated without spin–orbit coupling, which would split Te 5p.", "The remaining notes are on the crystal's structure and ground state.", "Nearly all the compounds of Ra from which the hull is built are copies of like elements' compounds, so a missing competing phase is likelier than usual.", "In our tests on compounds of Rh, Ir, Pd, Pt or Au with oxygen or a halogen, the gap in r²SCAN was typically 30 to 50% narrower than HSE06's, which may itself be too wide."], "structure": {"cell": {"a": 5.234, "c": 6.027}, "sites": [["Ra", "1a", 0, 0, 0], ["Pd", "1d", "1/3", "2/3", 0.5], ["Te", "1f", "2/3", "1/3", 0.5], ["O", "6l", 0.3817, 0.0096, 0.6818]], "relaxed_in": "r²SCAN", "starting_structure": "a guess, made by putting other elements into another crystal's structure, with its cell estimated from like compounds, by learned potentials and a fit to DFT's volumes"}, "values": {"filled_shells": {"Pd 4d": {"electrons_per_atom": 7.9, "centre_eV": -3.42, "lower_mark_eV": -6.0, "upper_mark_eV": -0.4}, "Te 5s": {"electrons_per_atom": 0.7, "centre_eV": -9.41, "lower_mark_eV": -10.0, "upper_mark_eV": -6.4}, "Te 5p": {"electrons_per_atom": 1.2, "centre_eV": -5.31, "lower_mark_eV": -6.3, "upper_mark_eV": -2.6}, "O 2p": {"electrons_per_atom": 5.0, "centre_eV": -2.67, "lower_mark_eV": -6.1, "upper_mark_eV": -0.7}}, "shares_within_0.3_eV_of_the_valence_band_top_percent": {"O 2p": 67, "Pd 4d": 29, "Te 5p": 1, "Ra 6d": 1, "the rest": 2}, "shares_within_0.3_eV_of_the_conduction_band_bottom_percent": {"O 2p": 44, "Pd 4d": 42, "Te 5p": 2, "Ra 6d": 2, "the rest": 9}, "shares_of_the_highest_filled_state_percent": {"O 2p": 70, "Pd 4d": 27, "Te 5s": 1, "the rest": 2}, "shares_of_the_lowest_empty_state_percent": {"Pd 4d": 44, "O 2p": 40, "Ra 6d": 3, "Te 5p": 3, "the rest": 10}}, "ground_state": {"method": "r²SCAN", "program": "our DFT code", "energy_above_hull_meV_per_atom": 0, "magnetic_order": "none"}, "run_times": {"this_property": ["Our DFT code, r²SCAN single point with density of states, 2 runs (9 atoms, 144 k-points, 1,296-point k-mesh for the density of states): 18 to 30 s each on 16 vCPUs (Intel Xeon).", "Of these, the runs added for the analysis of the shells (methods run: r²SCAN) used 8.0 vCPU-minutes.", "Of these, the runs added for the analysis of the band edges (methods run: r²SCAN) used 4.8 vCPU-minutes.", "A calculation may also rest on runs that weren't added for it."]}}